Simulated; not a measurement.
{"formula": "RaEuBr4", "space_group": "C2/c", "property": "effective masses", "method": {"name": "r²SCAN+rVV10 without spin–orbit coupling or phonons, as the bare bands' conductivity masses, averaged over each edge's carriers at 300 K", "program": "The DFT code and BoltzTraP2 26.3.1"}, "notes": ["A carrier's mass is the harmonic mean over directions.", "The distance to the next band is the least at one k-point, among the states within 0.1 eV of the edge.", "A density-of-states mass is that of one band with both spins which would hold as many carriers.", "The moments are held in their order, which a real crystal may have lost at 300 K. Another order, even of nearly the same energy, can halve or double a heavy mass.", "Values are capped at 50 mₑ. A heavier mass is only rough, and the interpolation's noise can make it far too light.", "r²SCAN+rVV10 puts europium's filled 4f states too high, so the holes here may be theirs where a real crystal's aren't.", "The remaining notes are on the crystal's structure and ground state.", "Nearly all the compounds of Ra from which the hull is built are copies of like elements' compounds, so a missing competing phase is likelier than usual.", "r²SCAN can make the volume of a compound of divalent Eu 5% too small.", "r²SCAN puts europium's filled 4f states too high, so the real gap may be much wider than r²SCAN's.", "With spin–orbit coupling a gap in r²SCAN+rVV10 is usually too narrow, so it needn't be nearer the real one than the gap without.", "r²SCAN+rVV10 can choose the wrong magnetic order, or give one to a crystal that really has none."], "caution": "Some of these results are doubtful; see the notes after them.", "structure": {"cell": {"a": 9.862, "b": 14.052, "c": 7.313, "beta": 123.18}, "sites": [["Ra", "4e", 0, 0.1359, 0.25], ["Eu", "4e", 0, 0.5064, 0.25], ["Br", "8f", 0.1082, 0.33, 0.5726], ["Br", "8f", 0.2091, 0.0625, 0.7784]], "relaxed_in": "r²SCAN+rVV10", "starting_structure": "a guess, made by putting other elements into a structure that a learned potential had relaxed, and scaling its cell"}, "values": {"electron_mass_mₑ": 0.96, "electron_masses_by_direction_mₑ": {"along c": 0.33, "normal to the bc plane": 46, "along b": "over 50"}, "electron_density_of_states_mass_mₑ": 2.3, "effective_density_of_conduction_states_at_300_K_per_cm3": 8.8e+19, "conduction_bottom_at": "Γ", "distance_to_the_next_conduction_band_of_its_spin_eV": 1.3, "distance_to_the_conduction_bottom_of_the_other_spin_eV": 0.84, "hole_mass_mₑ": "over 50", "hole_masses_by_direction_mₑ": {"along c": 33, "normal to the bc plane": "over 50", "along b": "over 50"}, "hole_density_of_states_mass_mₑ": 32, "effective_density_of_valence_states_at_300_K_per_cm3": 4.4e+21, "valence_top_at": "Γ", "distance_to_the_next_valence_band_of_its_spin_eV": 0.0, "distance_to_the_valence_top_of_the_other_spin_eV": "over 3"}, "ground_state": {"method": "r²SCAN+rVV10", "program": "dft", "energy_above_hull_meV_per_atom": 51, "magnetic_order": "ferromagnetic", "kind_of_order_is_decided_in_this_method": false}, "notes_on_the_results": {"notes": ["Spin–orbit coupling, which is left out, takes much of r²SCAN+rVV10's gap, so the real masses may be far from these, and even several times lighter.", "Electrons, whose edge lies at Γ: 0.33 mₑ along c, 46.3 normal to the bc plane and 57 along b, with a harmonic mean of 0.96. Their density-of-states mass, that of one band with both spins which would hold as many carriers as all their valleys do, is 2.31 mₑ. At the edge's own wavevector, the next band of its spin lies 1.30 eV higher. Among the states within 0.1 eV of the edge, that vertical distance is no smaller. The other spin's edge lies about 0.84 eV higher.", "Holes, whose edge lies at Γ: 32.7 mₑ along c, 760 normal to the bc plane and 1300 along b, with a harmonic mean of 92. Their density-of-states mass, that of one band with both spins which would hold as many carriers as all their valleys do, is 31.6 mₑ. At the edge's own wavevector, the next band of its spin lies 0.03 eV lower. Among the states within 0.1 eV of the edge, that vertical distance falls to zero. The other spin's edge lies about 3.07 eV lower.", "The gap of these bands, 0.62 eV, is well under HSE06's, 2.75, so their edges may be other states than the real ones, or have other shapes.", "The remaining notes are on the crystal's structure and ground state.", "The magnetic order is undecided, since the lowest states are too close to rank with confidence."], "on_the_method": {"known_error": "We have no test on magnets or on bands as narrow as its holes', whose masses depend strongly on the functional, and whose real carriers often hop as small polarons."}}, "run_times": {"this_property": ["r²SCAN+rVV10 single point with band energies, 7 runs (12 atoms, 128 k-points, spin-polarised): from 48 s (bands at 1 k-point) to 3.4 min (bands at 265 k-points) on 16 vCPUs, summing to 14 min.", "BoltzTraP2, band interpolation and Boltzmann transport (12 atoms, 15 bands, 721 irreducible k-points): 27 s on 4 vCPUs (Intel Xeon).", "Together these used 3.7 vCPU-hours."]}}